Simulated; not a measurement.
{"series": "Adsorption of NH3 on monoclinic HfO₂(-111), beyond DFT", "what_changes": "how the surface is ended", "about": "These values are gathered from the members' own records, and the series may have further members that aren't given here. A pair of members is compared in the methods that have both. The methods disagree on it if two put it in opposite orders, each by more than any stated margin, and it's otherwise too close to tell if one is within that margin. Signs are counted likewise. A percentage is null where the mean size is within the margin. Agreement between methods doesn't show that they're right.", "quantities": [{"quantity": "adsorption energy, in eV", "methods_and_checks": ["Plane-wave PAW DFT, with one adsorbate in a periodic slab's cell. A learned potential proposed the poses, r²SCAN+rVV10 relaxed the best, and the other functionals took its lowest structure, which they relaxed again on metals and left as it was elsewhere, so another form may be lower in them. Each value is for the lowest structure found in which the adsorbate stays whole, counted from the clean slab and the free adsorbate, and is negative for binding. A member that reacted in every start, or in effect in its lowest structure, is missing. Reactions weren't searched for and no barrier was calculated, so a member with no remark on a lower product may be only metastable too. Members can also differ in their cell, as each one's coverage shows, and unlike surfaces in their slab's thickness and in how fully they're ended. The methods beyond DFT are single points on r²SCAN+rVV10's structures. The RPA takes the whole slab and PBEsol's orbitals, and rSE adds renormalised single excitations. A CCSD(T)-corrected value is RPA+rSE's on the slab, or failing that r²SCAN+rVV10's, plus CCSD(T)'s difference from it on a capped cluster."], "members": [{"member": "bare monoclinic HfO₂(-111)", "note": "0.8 per nm²; N bonded to the surface's Hf at 2.35 Å, hydrogen-bonded; in RPA+rSE its class is unchecked against measurements", "RPA+rSE": -1.43, "RPA": -1.33, "r²SCAN+rVV10": -1.43, "rev-vdW-DF2": -1.29, "RPBE-D3": -1.21, "HSE06-D3": -1.39, "ωB97M-V": -1.44}, {"member": "chlorinated monoclinic HfO₂(-111), with 2.3 terminal Cl and 6.9 bridging Cl per nm²", "note": "0.8 per nm²; N bonded to the surface's Hf at 2.47 Å; in r²SCAN+rVV10 its class is unchecked against measurements; in RPA+rSE its class is unchecked against measurements", "RPA+rSE": -0.73, "RPA": -0.63, "r²SCAN+rVV10": -0.67, "rev-vdW-DF2": -0.58, "RPBE-D3": -0.5, "HSE06-D3": -0.67, "ωB97M-V": -0.68}, {"member": "fluorinated monoclinic HfO₂(-111), with 18.3 F per nm²", "note": "0.8 per nm²; N bonded to the surface's Hf at 2.36 Å, hydrogen-bonded, with 1 Hf–F bond of the slab opened; counted from a metastable form of the clean slab; in r²SCAN+rVV10 its class is unchecked against measurements; in RPA+rSE its class is unchecked against measurements", "RPA+rSE": -1.38, "RPA": -1.37, "r²SCAN+rVV10": -1.42, "rev-vdW-DF2": -1.23, "RPBE-D3": -1.08, "HSE06-D3": -1.43, "ωB97M-V": -1.42}, {"member": "hydroxylated monoclinic HfO₂(-111), with 2.3 terminal OH and 2.3 bridging OH per nm²", "note": "0.8 per nm²; N bonded to the surface's Hf at 2.35 Å, hydrogen-bonded; in r²SCAN+rVV10 its class is unchecked against measurements; in RPA+rSE its class is unchecked against measurements", "RPA+rSE": -1.46, "RPA": -1.37, "r²SCAN+rVV10": -1.47, "rev-vdW-DF2": -1.32, "RPBE-D3": -1.26, "HSE06-D3": -1.44, "ωB97M-V": -1.49}, {"member": "hydroxylated monoclinic HfO₂(-111), with 2.3 terminal OH, 2.3 bridging OH and 2.3 H₂O per nm²", "note": "0.8 per nm²; N bonded to the surface's Hf at 2.37 Å; in r²SCAN+rVV10 its class is unchecked against measurements; in RPA+rSE its class is unchecked against measurements", "RPA+rSE": -1.16, "RPA": -1.07, "r²SCAN+rVV10": -1.2, "rev-vdW-DF2": -1.05, "RPBE-D3": -1.0, "HSE06-D3": -1.15, "ωB97M-V": -1.18}], "agreement": {"margin": 0.05, "all methods": {"on_each_member's_sign": {"agree": 5, "disagree": 0}, "on_each_pair's_order": {"agree": 7, "disagree": 0, "too_close_to_tell": 3}}, "RPA against RPA+rSE": {"on_each_member's_sign": {"agree": 5, "disagree": 0}, "on_each_pair's_order": {"agree": 7, "disagree": 0, "too_close_to_tell": 3}, "mean_difference": 0.078, "mean_absolute_difference_as_percent_of_the_mean_size": 6.3, "mean_absolute_difference_in_changes_between_members_as_percent_of_their_mean_size": 11.0}, "r²SCAN+rVV10 against RPA+rSE": {"on_each_member's_sign": {"agree": 5, "disagree": 0}, "on_each_pair's_order": {"agree": 7, "disagree": 0, "too_close_to_tell": 3}, "mean_difference": -0.006, "mean_absolute_difference_as_percent_of_the_mean_size": 2.4, "mean_absolute_difference_in_changes_between_members_as_percent_of_their_mean_size": 13.9}, "rev-vdW-DF2 against RPA+rSE": {"on_each_member's_sign": {"agree": 5, "disagree": 0}, "on_each_pair's_order": {"agree": 8, "disagree": 0, "too_close_to_tell": 2}, "mean_difference": 0.138, "mean_absolute_difference_as_percent_of_the_mean_size": 11.2, "mean_absolute_difference_in_changes_between_members_as_percent_of_their_mean_size": 5.2}, "RPBE-D3 against RPA+rSE": {"on_each_member's_sign": {"agree": 5, "disagree": 0}, "on_each_pair's_order": {"agree": 8, "disagree": 0, "too_close_to_tell": 2}, "mean_difference": 0.222, "mean_absolute_difference_as_percent_of_the_mean_size": 18.0, "mean_absolute_difference_in_changes_between_members_as_percent_of_their_mean_size": 17.9}, "HSE06-D3 against RPA+rSE": {"on_each_member's_sign": {"agree": 5, "disagree": 0}, "on_each_pair's_order": {"agree": 7, "disagree": 0, "too_close_to_tell": 3}, "mean_difference": 0.016, "mean_absolute_difference_as_percent_of_the_mean_size": 2.9, "mean_absolute_difference_in_changes_between_members_as_percent_of_their_mean_size": 14.5}, "ωB97M-V against RPA+rSE": {"on_each_member's_sign": {"agree": 5, "disagree": 0}, "on_each_pair's_order": {"agree": 8, "disagree": 0, "too_close_to_tell": 2}, "mean_difference": -0.01, "mean_absolute_difference_as_percent_of_the_mean_size": 2.4, "mean_absolute_difference_in_changes_between_members_as_percent_of_their_mean_size": 11.6}}}]}